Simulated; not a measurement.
{"formula": "Rb2ZnPd2O6", "space_group": "C2/m", "property": "effective masses", "method": {"name": "r²SCAN without spin–orbit coupling or phonons, as the bare bands' conductivity masses, averaged over each edge's carriers at 300 K", "program": "The DFT code and BoltzTraP2 26.3.1"}, "notes": ["A carrier's mass is the harmonic mean over directions.", "The distance to the next band is the least at one k-point, among the states within 0.1 eV of the edge.", "Coordinates of k are in the reciprocal axes of the conventional cell.", "The remaining notes are on the crystal's structure and ground state.", "The gap of an oxide of Zn, Cd, In or tetravalent Sn in r²SCAN is often half the real one."], "caution": "Some of these results are doubtful; see the notes after them.", "values": {"electron_mass_mₑ": 1.9, "electron_masses_by_direction_mₑ": {"at 16° from [10−1]": 1.2, "along b": 1.8, "at 4° from [101]": 5.5}, "electron_density_of_states_mass_mₑ": 3.4, "effective_density_of_conduction_states_at_300_K_per_cm3": 1.6e+20, "conduction_bottom_at": "near k = (0.63, 0, −0.41)", "distance_to_the_next_conduction_band_eV": 0.32, "hole_mass_mₑ": 4.6, "hole_masses_by_direction_mₑ": {"at 3° from the normal to the bc plane": 3.2, "along b": 3.7, "at 3° from c": 15}, "hole_density_of_states_mass_mₑ": 13, "effective_density_of_valence_states_at_300_K_per_cm3": 1.2e+21, "valence_top_at": "near k = (0.23, 1, 0.33)", "distance_to_the_next_valence_band_eV": 0.0}, "structure": {"cell": {"a": 5.366, "b": 9.33, "c": 6.576, "beta": 104.9}, "sites": [["Rb", "4g", 0, 0.1651, 0], ["Zn", "2c", 0, 0, 0.5], ["Pd", "4h", 0, 0.3339, 0.5], ["O", "4i", 0.2964, 0, 0.3385], ["O", "8j", 0.2224, 0.1727, 0.659]], "relaxed_in": "r²SCAN", "starting_structure": "a guess, made by putting other elements into another crystal's structure, and relaxing or resizing it with learned potentials"}, "ground_state": {"method": "r²SCAN", "program": "dft", "energy_above_hull_meV_per_atom": 0, "magnetic_order": "none"}, "notes_on_the_results": {"notes": ["The gap of these bands, 1.69 eV, is well under HSE06's with spin–orbit coupling, 2.97, so their edges may be other states than the real ones, or have other shapes."], "on_the_method": {"known_error": "We have no test on bands as narrow as its holes', whose masses depend strongly on the functional, and whose real carriers often hop as small polarons."}}, "run_times": {"this_property": ["r²SCAN single point with band energies, 5 runs (11 atoms, 75 k-points): from 5 s (bands at 114 k-points) to 24 s (bands at 257 k-points) on 16 vCPUs, summing to 57 s.", "r²SCAN single point with band energies (11 atoms, 75 k-points, bands at 2 k-points): 11 s on 4 vCPUs (Intel Xeon).", "BoltzTraP2, band interpolation and Boltzmann transport (11 atoms, 6 bands, 616 irreducible k-points): 12 s on 4 vCPUs (AMD EPYC).", "Together these used 17 vCPU-minutes."]}}